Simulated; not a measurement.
{"series": "Wet etching by HO₂⁻, as an oxidant, with 3 further water molecules: MF with three M′H₃ groups, one of which leaves", "what_changes": "the elements M and M′", "about": "These values are gathered from the members' own records, and the series may have further members that aren't given here. A pair of members is compared in the methods that have both. The methods disagree on it if two put it in opposite orders, each by more than any stated margin, and it's otherwise too close to tell if one is within that margin. Signs are counted likewise. A percentage is null where the mean size is within the margin. Agreement between methods doesn't show that they're right.", "quantities": [{"quantity": "the free-energy barrier at 25 °C, in kJ/mol, as the largest rise from the separate reactants, their complex or an intermediate", "methods_and_checks": ["Each cluster is a free molecule, whose name gives the bond that breaks after a dash, or as atoms 1 and 2 of its SMILES, and one step's rate isn't a film's etch rate. The functionals' values are def2-TZVPD single points by PySCF 2.15.1, in SMD water unless another continuum is named, on B3LYP-D4's structures, which a learned potential proposed, and with B3LYP-D4's vibrations. Any CCSD(T) is Psi4 1.11's DLPNO, with MP2's correction to the basis limit and ωB97M-V's solvation. The separate reactants are the cluster alone, and the etchant with its waters, each at 1 mol/L but for water, which is pure. Every method's barrier is along the path whose top is the lowest found by ωB97M-V, though it may start from a minimum beside that path, and every method's highest free energy is on that same path, which needn't be the lowest by the other methods. These calculations missed their check against measurements. ωB97M-V's barriers are 13 kJ/mol (17%) off on average for molecules in water, and order 49 of 53 clearly different pairs rightly, but its differences are about as far off as the measured ones are large. Against films' etch rates it's 27 kJ/mol (30%) off for Si, Ge and their compounds, and 44 (54%) too low for metals' oxides. It orders only 24 of 35 clear pairs of films rightly, and wrongly makes nitride faster than silica in dilute HF, and Ge slower than Si in H₂O₂.", "In our oxidations by peroxides, ωB97M-V is on average 14 kJ/mol (about 12% of the barrier) above CCSD(T) at 100 highest saddles whose O–O is over 1.7 Å, by up to 49, but on average level with it at 292 shorter ones. So a barrier with a long O–O is probably too high, and its choice between two mechanisms with unlike O–O lengths is unreliable.", "The products' complex is the lowest oxidised form that was found, which may lie further steps beyond the last saddle."], "members": [{"member": "Si(SiH₃)₂F–SiH₃", "note": "Oxidation in several steps. Its record lists a doubt.", "ωB97M-V": 33.0, "PBE0-D3(BJ)": 42.2, "r²SCAN-D4": 35.3, "LC-ωPBE-D3(BJ)": 43.5, "CCSD(T)": 44.7, "ωB97M-V in C-PCM": 38.0}, {"member": "Si(GeH₃)₂F–GeH₃", "note": "Oxidation in several steps. Its record lists a doubt.", "ωB97M-V": 38.6, "PBE0-D3(BJ)": 39.5, "r²SCAN-D4": 37.2, "LC-ωPBE-D3(BJ)": 46.5, "ωB97M-V in C-PCM": 43.3}, {"member": "Ge(SiH₃)₂F–SiH₃", "note": "Oxidation in several steps.", "ωB97M-V": 39.7, "PBE0-D3(BJ)": 39.7, "r²SCAN-D4": 31.8, "ωB97M-V in C-PCM": 33.6}, {"member": "Ge(GeH₃)₂F–GeH₃", "note": "Oxidation in several steps.", "ωB97M-V": 89.6, "PBE0-D3(BJ)": 77.2, "r²SCAN-D4": 40.1, "LC-ωPBE-D3(BJ)": 119.1, "ωB97M-V in C-PCM": 84.5}]}, {"quantity": "the path's highest free energy above the separate reactants at 25 °C, in kJ/mol", "methods_and_checks": ["Each cluster is a free molecule, whose name gives the bond that breaks after a dash, or as atoms 1 and 2 of its SMILES, and one step's rate isn't a film's etch rate. The functionals' values are def2-TZVPD single points by PySCF 2.15.1, in SMD water unless another continuum is named, on B3LYP-D4's structures, which a learned potential proposed, and with B3LYP-D4's vibrations. Any CCSD(T) is Psi4 1.11's DLPNO, with MP2's correction to the basis limit and ωB97M-V's solvation. The separate reactants are the cluster alone, and the etchant with its waters, each at 1 mol/L but for water, which is pure. Every method's barrier is along the path whose top is the lowest found by ωB97M-V, though it may start from a minimum beside that path, and every method's highest free energy is on that same path, which needn't be the lowest by the other methods. These calculations missed their check against measurements. ωB97M-V's barriers are 13 kJ/mol (17%) off on average for molecules in water, and order 49 of 53 clearly different pairs rightly, but its differences are about as far off as the measured ones are large. Against films' etch rates it's 27 kJ/mol (30%) off for Si, Ge and their compounds, and 44 (54%) too low for metals' oxides. It orders only 24 of 35 clear pairs of films rightly, and wrongly makes nitride faster than silica in dilute HF, and Ge slower than Si in H₂O₂.", "In our oxidations by peroxides, ωB97M-V is on average 14 kJ/mol (about 12% of the barrier) above CCSD(T) at 100 highest saddles whose O–O is over 1.7 Å, by up to 49, but on average level with it at 292 shorter ones. So a barrier with a long O–O is probably too high, and its choice between two mechanisms with unlike O–O lengths is unreliable.", "The products' complex is the lowest oxidised form that was found, which may lie further steps beyond the last saddle."], "members": [{"member": "Si(SiH₃)₂F–SiH₃", "ωB97M-V": 33.0, "PBE0-D3(BJ)": 42.2, "r²SCAN-D4": 35.3, "LC-ωPBE-D3(BJ)": 41.6, "CCSD(T)": 44.7, "ωB97M-V in C-PCM": 33.2}, {"member": "Si(GeH₃)₂F–GeH₃", "ωB97M-V": 38.6, "PBE0-D3(BJ)": 39.5, "r²SCAN-D4": 37.2, "LC-ωPBE-D3(BJ)": 42.2, "ωB97M-V in C-PCM": 43.3}, {"member": "Ge(SiH₃)₂F–SiH₃", "ωB97M-V": 32.3, "PBE0-D3(BJ)": 39.7, "r²SCAN-D4": 31.8, "ωB97M-V in C-PCM": 28.8}, {"member": "Ge(GeH₃)₂F–GeH₃", "ωB97M-V": 89.6, "PBE0-D3(BJ)": 77.2, "r²SCAN-D4": 40.1, "LC-ωPBE-D3(BJ)": 119.1, "ωB97M-V in C-PCM": 78.5}]}]}